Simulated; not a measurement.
{"formula": "Ti2W2Rh", "space_group": "I4/mmm", "property": "Bader charges", "method": {"name": "r²SCAN, with Bader's analysis of the density", "program": "our DFT code", "known_error": "In our tests on over 100 crystals, our DFT code's and VASP's mean charges of an element differed by 0.01 e in the median, and by about 0.3 e at most, in perchlorates, where our DFT code's match a calculation with all the electrons."}, "notes": ["A Bader charge is not an oxidation state: in a salt it's usually smaller, and in an alloy it also counts how the atoms share the space.", "Our own script averages the atoms' charges, and gives any maximum of the density on a bond between two like atoms of a non-metal or metalloid to those atoms.", "Electrons between the atoms, as in an electride, count as an atom's unless the density has a maximum there.", "The values leave out spin–orbit coupling."], "values": {"mean_charges_e": {"Ti": 1.33, "W": -0.59, "Rh": -1.48}, "mean_basin_volumes_Å3": {"Ti": 9.7, "W": 18.4, "Rh": 20.7}}, "structure": {"cell": {"a": 3.125, "c": 15.757}, "sites": [["Ti", "4e", 0, 0, 0.4014], ["W", "4e", 0, 0, 0.2017], ["Rh", "2a", 0, 0, 0]], "relaxed_in": "r²SCAN", "starting_structure": "a guess, made by putting other elements into another crystal's structure, and relaxing or resizing it with learned potentials"}, "ground_state": {"method": "r²SCAN", "program": "our DFT code", "energy_above_hull_meV_per_atom": 0, "magnetic_order": "none"}, "run_times": {"this_property": ["Our DFT code, r²SCAN single point with Bader charges (5 atoms, 1,152 k-points): 20 s on 4 vCPUs (AMD EPYC)."]}}